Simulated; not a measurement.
{"material": "F-43m ZnSe(100) on I4/mmm K₂MgH₄(001)", "family": "junctions of semiconductors and insulators", "design": {"substrate": "K2MgH4", "film": "ZnSe", "fit": 1}, "method": "One abrupt interface between two stoichiometric slabs in vacuum, at 0 K, with the film strained to the substrate. Indices are on the axes of each space group's standard setting. Each crystal was relaxed beforehand in r²SCAN+rVV10 in VASP. The learned potential PET-MAD ranked its faces and endings, and with D3 chose the arrangement, and but for magnetic metals and some other magnets set the film's thinning and inner displacements and each slab's far face, which DFT holds as they are. r²SCAN+rVV10 in our DFT code (PAW, 480 eV, dipole correction) relaxed up to 6 Å on each side of the interface, and the same atoms of each slab alone, for up to three pairs of endings. The values are those of the pair with the highest work of separation less the cost of its two cuts, which is the potential's less what the bare slabs gain in DFT. Band edges are those of the unstrained bulk crystals in HSE06, plus any spin–orbit shift from r²SCAN in VASP, lined up by the atoms' potentials in each slab's middle, and followed to the interface along any field there.", "check_against_measurements": {"summary": "The valence offsets were compared with published measurements on 103 pairs, whatever face was measured, and the conduction offsets on 40, many of them derived from measured gaps. They were 0.91 and 0.93 eV off (root mean square). Half of the valence offsets were within 0.38 eV, but 19 missed by over 1 eV, and the worst by 3.9 eV. Sorted afterwards, those with a face that is said to be made neutral by a partly filled plane, or with a warning of a field, did no better than predicting no change, and those with a gap of over 6 eV were about 1.2 eV off. The work and the dipole are unchecked. About a fifth of the library was added after this comparison: most of its magnets, ordered alloys and semimetals, every crystal of over 24 atoms, and those with Pr, Nd or a noble gas.", "properties": {"valence offset": {"bar": "missed, with a mean error in a change of 0.92 eV, against a bar of 0.35 and 1.76 for predicting no change", "least_change_taken_as_resolved": "0.95 eV"}, "conduction offset": {"bar": "missed, with a mean error in a change of 0.70 eV, against a bar of 0.35 and 1.42 for predicting no change", "least_change_taken_as_resolved": "0.95 eV"}}}, "known_limit": "Our DFT code often warns that a k-mesh, which is shifted off Γ, lacks the crystal's symmetry. For 107 bulk crystals with that warning, the HSE06 gaps were within 0.1 eV of VASP's. Its effect on the slabs is untested.", "warnings": ["Nothing tests how far the two crystals would react in time, or whether this interface could be grown. Other faces, endings or oxygen contents can give very different values."], "caution": "Some of these results are doubtful; see the notes after them.", "substrate": {"formula": "K2MgH4", "space_group": "I4/mmm", "lattice_lengths_A": [3.986, 3.986, 13.451], "face": "(001)", "cells_in_the_ending": 1, "outer_planes_before_relaxing": "KH, MgH₂ at 2.0 Å", "on_the_relaxed_bare_face": "each element's outermost atom lies at a depth of 0.0 Å for H, 0.0 Å for K and 2.0 Å for Mg", "hse06_gap_eV": 4.6, "r2scan_rvv10_gap_without_spin_orbit_coupling_eV": 4.06, "spin_orbit_coupling_included": false, "bare_ionisation_energy_eV": 4.19, "bare_electron_affinity_eV": -0.41}, "film": {"formula": "ZnSe", "space_group": "F-43m", "lattice_lengths_A": [5.645, 5.645, 5.645], "face": "(100)", "cells_in_the_ending": 2, "outer_planes_before_relaxing": "Zn, Se₂ at 1.4 Å, Zn₂ at 2.8 Å", "on_the_relaxed_bare_face": "each element's outermost atom lies at a depth of 0.0 Å for Zn and 0.1 Å for Se", "note": "The lattice lengths are the unstrained crystal's, and the bare levels the strained film's.", "hse06_gap_eV": 2.34, "r2scan_rvv10_gap_without_spin_orbit_coupling_eV": 1.87, "spin_orbit_coupling_included": true, "bare_ionisation_energy_eV": 5.85, "bare_electron_affinity_eV": 3.51}, "fit": "2 cells of ZnSe(100) on 2 of K₂MgH₄(001), with [001] along [1-10], in 31.8 Å² and 70 atoms; the film is strained by −0.1% and −0.1% in the plane and +0.2% along its normal", "values": {"valence_offset_eV": 1.15, "conduction_offset_eV": -1.11, "work_of_separation_J_per_m2": 0.72, "shortest_distance_across_A": 1.71, "interface_dipole_eV": 2.81, "alignment": "straddling (type I), with the lower conduction edge in ZnSe and the higher valence edge in ZnSe"}, "standard_errors": {}, "definitions": {"valence_offset_eV": "The film's valence edge less the substrate's.", "conduction_offset_eV": "The film's conduction edge less the substrate's.", "work_of_separation_J_per_m2": "The energy to part the interface into two relaxed slabs, with the film still strained.", "shortest_distance_across_A": "The shortest distance between an atom of the substrate and one of the film.", "interface_dipole_eV": "How far joining raises the film's levels against the substrate's, from where a common vacuum level puts them."}, "search": ["the learned potential PET-MAD, with D3's dispersion, relaxed 32 placings of 2 pairs of endings, and has a work of separation of 0.81 J/m² for this one", "K₂MgH₄ ends, before relaxing and in one cell of its face, in KH, MgH₂ at 2.0 Å", "ZnSe(100) is made neutral by a partly filled outer plane, and ends, before relaxing and in 2 cells of its face, in Zn, Se₂ at 1.4 Å, Zn₂ at 2.8 Å"], "other_endings": ["in the same DFT with ZnSe ending in Se, Zn₂ at 1.4 Å, Se₂ at 2.8 Å, which ranks 0.83 J/m² behind: valence offset −2.27 eV, conduction offset −4.53 eV, dipole +0.77 eV and work of separation 0.19 J/m², with a bare ionisation energy of 7.23 eV for ZnSe and Se–H nearest across (its joined cell's furthest atom, of Zn, moved 0.52 Å; less sure, for charge in r²SCAN's own bands)"], "bonding": "shortest distance across 1.71 Å (Zn–H, the film's atom first); contacts within 1.17 times their covalent radii and 0.7 Å of both atoms' shortest: Zn–H 3.1 per nm² at 1.71 Å, Se–K 12.6 per nm² at 3.40–3.41 Å", "structure": {"cell_A": [[3.986, 3.986, 0.0], [-3.986, 3.986, 0.0], [0.0, 0.0, 50.4]], "symbols": "H K Mg H H K H H K Mg H H K H H K Mg H H K H H K Mg H H K H H K Mg H H K H H K Mg H H K H Zn Se Se Zn Zn Se Se Zn Zn Se Se Zn Zn Se Se Zn Zn Se Se Zn Zn Se Se Zn Zn Se Se Zn", "substrate_atoms": 42, "positions_from_the_learned_potential_A": [[3.98, 3.98, 6.52], [-2.0, 5.97, 6.56], [3.98, 3.99, 8.5], [-2.0, 3.99, 8.51], [0.0, 1.99, 8.52], [1.99, 1.99, 10.43], [3.98, 3.98, 10.5], [1.99, 1.99, 13.2], [0.0, 0.0, 13.25], [1.99, 1.99, 15.2], [0.0, 1.99, 15.2], [-1.99, 3.99, 15.2], [0.0, 0.0, 17.15], [1.99, 1.99, 17.2], [0.01, 7.96, 19.84], [-1.98, 5.96, 19.96], [0.02, 7.95, 21.77], [-2.03, 3.98, 21.88], [0.01, 1.93, 21.89], [-1.98, 5.96, 23.93], [0.02, 7.95, 24.13], [-0.01, 3.98, 6.52], [1.99, 5.97, 6.56], [-0.0, 3.99, 8.5], [1.99, 3.99, 8.51], [0.0, 5.98, 8.52], [1.99, 5.98, 10.43], [-0.0, 3.98, 10.5], [-1.99, 1.99, 13.2], [0.0, 3.99, 13.25], [-1.99, 1.99, 15.2], [0.0, 5.98, 15.2], [1.99, 3.99, 15.2], [0.0, 3.99, 17.15], [-1.99, 1.99, 17.2], [0.01, 3.97, 19.93], [2.01, 5.96, 19.96], [0.02, 3.97, 21.91], [2.06, 3.97, 21.88], [0.02, 6.01, 21.89], [2.01, 5.95, 23.93], [0.02, 3.97, 23.74], [-1.97, 5.94, 43.88], [2.02, 4.19, 43.75], [-1.96, 3.7, 43.75], [0.03, 3.94, 42.29], [0.03, 7.93, 42.29], [0.02, 5.94, 40.86], [0.04, 1.95, 40.86], [-1.96, 5.94, 39.44], [2.02, 5.94, 39.44], [2.02, 3.94, 38.03], [-1.96, 3.94, 38.03], [0.03, 3.94, 36.61], [0.03, 7.93, 36.61], [0.03, 5.94, 35.2], [0.03, 1.95, 35.2], [-1.96, 5.94, 33.79], [2.02, 5.94, 33.79], [2.02, 3.94, 32.37], [-1.96, 3.94, 32.37], [0.03, 3.95, 30.95], [0.03, 7.94, 30.96], [0.02, 5.95, 29.55], [0.02, 1.95, 29.55], [-1.97, 5.94, 28.14], [2.02, 5.94, 28.14], [1.84, 3.95, 26.7], [-1.8, 3.95, 26.7], [0.02, 7.94, 25.83]], "relaxed_positions_A": [[3.98, 3.98, 6.52], [-2.0, 5.97, 6.56], [3.98, 3.99, 8.5], [-2.0, 3.99, 8.51], [0.0, 1.99, 8.52], [1.99, 1.99, 10.43], [3.98, 3.98, 10.5], [1.99, 1.99, 13.2], [0.0, 0.0, 13.25], [1.99, 1.99, 15.2], [0.0, 1.99, 15.2], [-1.99, 3.99, 15.2], [0.0, 0.0, 17.15], [1.99, 1.99, 17.2], [0.01, 7.96, 19.83], [-1.98, 5.96, 19.96], [0.01, 7.95, 21.78], [-2.03, 3.97, 21.89], [0.01, 1.93, 21.9], [-1.98, 5.96, 23.96], [0.02, 7.95, 24.15], [-0.01, 3.98, 6.52], [1.99, 5.97, 6.56], [-0.0, 3.99, 8.5], [1.99, 3.99, 8.51], [0.0, 5.98, 8.52], [1.99, 5.98, 10.43], [-0.0, 3.98, 10.5], [-1.99, 1.99, 13.2], [0.0, 3.99, 13.25], [-1.99, 1.99, 15.2], [0.0, 5.98, 15.2], [1.99, 3.99, 15.2], [0.0, 3.99, 17.15], [-1.99, 1.99, 17.2], [0.01, 3.97, 19.93], [2.01, 5.96, 19.96], [0.01, 3.97, 21.91], [2.05, 3.97, 21.89], [0.02, 6.01, 21.89], [2.01, 5.96, 23.96], [0.02, 3.97, 23.75], [-1.97, 5.95, 43.89], [2.02, 4.2, 43.77], [-1.97, 3.71, 43.77], [0.03, 3.95, 42.31], [0.03, 7.94, 42.31], [0.01, 5.94, 40.88], [0.04, 1.96, 40.88], [-1.97, 5.94, 39.46], [2.02, 5.94, 39.46], [2.02, 3.95, 38.05], [-1.97, 3.95, 38.05], [0.03, 3.95, 36.63], [0.03, 7.94, 36.63], [0.03, 5.94, 35.22], [0.03, 1.96, 35.22], [-1.97, 5.94, 33.8], [2.02, 5.94, 33.8], [2.02, 3.95, 32.39], [-1.97, 3.95, 32.39], [0.03, 3.95, 30.98], [0.03, 7.94, 30.98], [0.02, 5.95, 29.57], [0.02, 1.95, 29.57], [-1.97, 5.94, 28.17], [2.02, 5.95, 28.17], [1.84, 3.95, 26.71], [-1.8, 3.95, 26.71], [0.02, 7.94, 25.85]], "largest_force_eV_per_A": 0.018}, "notes_on_the_results": {"warnings": ["ZnSe's bare levels, and so the dipole, are those of its partly filled plane, and may be far from a real surface's. So may the line-up, where the crystals hardly bond.", "Alone, the slab of ZnSe has rearranged, moving an atom of Zn by 1.2 Å. Its bare levels are that slab's, and the work is measured against it."]}, "run_times": ["structure search with the learned potential PET-MAD and D3 (70 atoms): 119 s on 16 vCPUs (AMD EPYC).", "r²SCAN+rVV10 potentials and edges of a bulk crystal in our DFT code, 2 runs (2 to 7 atoms): 5 s each on 16 vCPUs (AMD EPYC, Intel Xeon).", "HSE06 band edges of a bulk crystal in our DFT code, 2 runs (2 to 7 atoms): 6 to 7 s each on 16 vCPUs (AMD EPYC).", "r²SCAN+rVV10 relaxation of a slab in our DFT code, 5 runs (28 to 70 atoms): 27 to 280 s each on 16 vCPUs (Intel Xeon).", "r²SCAN+rVV10 single point of a slab in our DFT code, 5 runs (28 to 70 atoms): 16 to 56 s each on 16 vCPUs (Intel Xeon)."]}